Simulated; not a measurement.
{"formula": "MnTi5Se10", "space_group": "P-1", "property": "altermagnetism and spin splitting", "method": {"name": "r²SCAN", "program": "dft", "known_error": "Its classing of a given order agreed with a second analysis for all 137 antiferromagnets in our tests, so it is as sure as the calculated order and structure."}, "notes": ["The remaining notes are on the crystal's structure and ground state.", "Without a U, r²SCAN can turn an insulating sulfide or selenide with moments into a metal, as r²SCAN did GaV₄S₈ in our tests, though most such metals had no gap in HSE06 either.", "r²SCAN can give a metal moments that are too large, or that the real one lacks, and can choose the wrong order."], "values": {"is_altermagnet": false, "largest_spin_moment_within_a_sphere_μB": 4.18}, "structure": {"cell": {"a": 6.216, "b": 7.227, "c": 8.784, "alpha": 108.16, "beta": 110.38, "gamma": 90.35}, "sites": [["Mn", "1a", 0, 0, 0], ["Ti", "1e", 0.5, 0.5, 0], ["Ti", "2i", 0.091, 0.6989, 0.2025], ["Ti", "2i", 0.3122, 0.1019, 0.5994], ["Se", "2i", 0.0167, 0.9512, 0.6938], ["Se", "2i", 0.1906, 0.4438, 0.7026], ["Se", "2i", 0.2173, 0.3555, 0.1025], ["Se", "2i", 0.3855, 0.8449, 0.1013], ["Se", "2i", 0.412, 0.7539, 0.4977]], "relaxed_in": "r²SCAN", "starting_structure": "a guess, made by putting other elements into another crystal's structure, and relaxing or resizing it with learned potentials"}, "ground_state": {"method": "r²SCAN", "program": "dft", "energy_above_hull_meV_per_atom": 3, "magnetic_order": "antiferromagnetic"}, "notes_on_the_results": {"notes": ["In the calculated order, spins are parallel out to 7.23 Å, and opposed in all of the Mn–Mn pairs at 8.78 Å and in all at 8.82 Å. The real crystal's pattern can be another.", "It isn't an altermagnet, since a translation takes one spin's atoms to the other's, which makes the two spins' bands the same at every k-point. None of the orders that were searched is one."]}}